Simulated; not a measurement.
{"formula": "Al2GeO4", "space_group": "Ama2", "property": "Bader charges", "method": {"name": "r²SCAN, with Bader's analysis of the density", "program": "our DFT code", "known_error": "In our tests on over 100 crystals, our DFT code's and VASP's mean charges of an element differed by 0.01 e in the median, and by about 0.3 e at most, in perchlorates, where our DFT code's match a calculation with all the electrons."}, "notes": ["Sites are numbered by element in the order of the structure's list, and are given only where an element's atoms differ by 0.05 e or more.", "A Bader charge is not an oxidation state: in a salt it's usually smaller, and in an alloy it also counts how the atoms share the space.", "Our own script averages the atoms' charges, and gives any maximum of the density on a bond between two like atoms of a non-metal or metalloid to those atoms.", "The remaining notes are on the crystal's structure and ground state.", "The gap in r²SCAN is typically 20 to 30% too narrow, by our tests."], "structure": {"cell": {"a": 8.102, "b": 9.571, "c": 4.963}, "sites": [["Al", "8c", 0.0522, 0.1677, 0], ["Ge", "4b", 0.25, 0.0825, 0.4914], ["O", "4a", 0, 0, 0.0708], ["O", "4b", 0.25, 0.1882, 0.1622], ["O", "8c", 0.0763, 0.2042, 0.6511]], "relaxed_in": "r²SCAN", "starting_structure": "a guess, made by putting other elements into another crystal's structure, and relaxing or resizing it with learned potentials"}, "values": {"mean_charges_e": {"Al": 2.57, "Ge": 1.35, "O": -1.62}, "charges_of_unlike_sites_e": {"O1": -1.68, "O2": -1.58, "O3": -1.61}, "mean_basin_volumes_Å3": {"Al": 3.6, "Ge": 20.2, "O": 17.2}}, "ground_state": {"method": "r²SCAN", "program": "our DFT code", "energy_above_hull_meV_per_atom": 139, "magnetic_order": "none"}, "run_times": {"this_property": ["Our DFT code, r²SCAN single point with Bader charges (14 atoms, 240 k-points): 22 s on 4 vCPUs (AMD EPYC)."]}}